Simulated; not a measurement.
{"formula": "Sr8Mn2PtN8", "space_group": "C2/m", "property": "altermagnetism and spin splitting", "method": {"name": "r²SCAN", "program": "dft", "known_error": "Its classing of a given order agreed with a second analysis for all 137 antiferromagnets in our tests, so it is as sure as the calculated order and structure."}, "notes": ["In the calculated order, spins are opposed in all of the Mn–Mn pairs at 5.11 Å and in none at 5.12 Å. The real crystal's pattern can be another.", "The values leave out spin–orbit coupling.", "The remaining notes are on the crystal's structure and ground state.", "r²SCAN can give a metal moments that are too large, or that the real one lacks, and can choose the wrong order."], "caution": "The crystal's structure or ground state is in some doubt; see the notes after the results.", "values": {"is_altermagnet": false, "largest_spin_moment_within_a_sphere_μB": 1.24}, "structure": {"cell": {"a": 18.706, "b": 5.319, "c": 7.467, "beta": 105.31}, "sites": [["Sr", "4i", 0.0948, 0, 0.4748], ["Sr", "4i", 0.1666, 0, 0.9699], ["Sr", "4i", 0.2986, 0, 0.6898], ["Sr", "4i", 0.473, 0, 0.2426], ["Mn", "4i", 0.3129, 0, 0.2908], ["Pt", "2a", 0, 0, 0], ["N", "4i", 0.0283, 0, 0.7605], ["N", "4i", 0.2251, 0, 0.3275], ["N", "4i", 0.3242, 0, 0.0701], ["N", "4i", 0.3915, 0, 0.486]], "relaxed_in": "r²SCAN", "starting_structure": "a guess, made by putting other elements into another crystal's structure, and relaxing or resizing it with learned potentials"}, "ground_state": {"method": "r²SCAN", "program": "dft", "energy_above_hull_meV_per_atom": 13, "magnetic_order": "antiferromagnetic", "kind_of_order_is_decided_in_this_method": false}, "notes_on_the_results": {"notes": ["It isn't an altermagnet, since a translation takes one spin's atoms to the other's, which makes the two spins' bands the same at every k-point. None of the orders that were searched is one.", "The remaining notes are on the crystal's structure and ground state.", "The magnetic order is undecided, since the lowest states are too close to rank with confidence.", "Without a U, r²SCAN may turn an insulating nitride with moments into a metal: in our tests HSE06 opened a gap of over 0.3 eV in 12 of 40 such metals."]}}